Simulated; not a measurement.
{"material": "amorphous Ge₃₇Se₄₄.₁Te₁₈.₉", "family": "chalcogenide glasses", "design": {"Ge": 37, "As": 0, "Sb": 0, "Si": 0, "Ga": 0, "chalcogens": {"Se": 70, "Te": 30}}, "nominal_atomic_percent": {"Ge": 37, "Se": 44.1, "Te": 18.9}, "method": "One small cell of this glass, which a learned potential quenched from the melt. r²SCAN-D3 in the DFT code relaxed the atoms without spin, in a cell whose volume the potential had set, and HSE06 was run on the result. A gap lies between a cell's highest filled and lowest empty levels at Γ. The gap without tail states leaves about four orbitals per hundred atoms out of each band. The formation energy is from the elements' crystals, with no correction. The quench is many orders of magnitude faster than any real melt's, and the glass has no hydrogen or pores, so a deposited film may be denser or lighter. This composition may crystallise or unmix when it is really melted. In tests r²SCAN-D3 lowered the potential's resting cells by 20 to 75 meV/atom, so the potential's structures are approximate.", "check_against_measurements": "None of these values has been checked against measurements.", "atoms_in_the_cell": {"Ge": 30, "Se": 35, "Te": 15}, "shows_crystalline_order": false, "formation_energy_ev_per_atom": -0.122, "r2scan_gap_ev": 0.921, "r2scan_gap_without_tail_states_ev": 1.41, "hse06_gap_ev": 1.254, "hse06_gap_without_tail_states_ev": 1.85, "relaxation": {"converged": true, "steps": 22, "energy_change_ev": -2.973, "largest_force_left_ev_per_angstrom": 0.048}, "structure_from_the_learned_potential": {"cubic_cell_side_angstrom": 13.577, "positions_angstrom": {"Ge": [[2.188, 9.079, 7.118], [2.324, 0.112, 3.805], [9.699, 12.545, 10.733], [8.309, 10.472, 6.806], [10.961, 5.83, 4.226], [1.23, 3.303, 9.595], [5.722, 8.122, 13.442], [2.922, 3.65, 2.489], [3.915, 4.591, 8.488], [7.208, 0.308, 5.663], [6.844, 11.745, 12.548], [8.357, 5.346, 0.789], [9.647, 3.702, 4.223], [10.258, 12.473, 0.907], [4.175, 11.039, 1.494], [5.01, 10.415, 6.731], [13.364, 1.794, 3.58], [6.87, 12.776, 8.714], [0.433, 2.347, 13.422], [10.216, 6.045, 11.394], [3.045, 4.678, 12.17], [10.501, 10.615, 3.582], [10.688, 6.305, 7.799], [1.355, 10.754, 10.551], [3.562, 6.676, 0.282], [6.753, 5.386, 10.654], [7.628, 4.2, 7.399], [12.92, 0.262, 10.675], [11.806, 9.146, 6.133], [11.078, 7.944, 0.711]], "Se": [[7.518, 3.396, 9.619], [11.712, 7.796, 11.999], [5.592, 9.207, 2.007], [9.118, 10.928, 12.716], [8.679, 7.714, 1.027], [12.25, 5.435, 6.194], [11.587, 11.446, 5.527], [2.852, 11.552, 7.13], [6.438, 10.388, 8.696], [3.57, 2.758, 10.051], [4.275, 8.225, 6.336], [13.321, 1.65, 8.767], [12.687, 11.511, 10.111], [3.857, 5.822, 2.555], [2.952, 2.766, 0.234], [9.161, 2.68, 6.369], [11.263, 8.568, 8.377], [6.549, 11.234, 5.109], [0.705, 0.681, 5.473], [11.143, 4.815, 9.578], [0.797, 3.966, 3.575], [0.534, 4.483, 11.584], [5.502, 0.576, 7.422], [8.882, 12.912, 7.421], [8.723, 11.905, 2.797], [0.788, 0.373, 1.929], [1.627, 4.914, 7.88], [5.479, 9.939, 11.802], [8.409, 6.407, 7.041], [7.158, 0.024, 10.947], [1.236, 0.472, 12.046], [10.904, 0.859, 11.805], [8.259, 7.22, 10.727], [10.066, 4.326, 13.067], [4.838, 6.451, 9.701]], "Te": [[2.079, 10.75, 13.248], [0.558, 8.418, 5.195], [12.087, 10.331, 1.519], [10.855, 1.783, 2.917], [6.209, 4.533, 13.038], [9.757, 8.243, 4.562], [3.014, 12.497, 9.587], [1.431, 8.234, 0.56], [7.445, 4.293, 3.039], [5.722, 13.047, 0.905], [12.429, 6.195, 2.104], [5.282, 4.265, 6.296], [2.938, 11.188, 3.793], [4.333, 1.774, 3.675], [1.604, 8.365, 9.553]]}}, "structure_relaxed_by_dft": {"cubic_cell_side_angstrom": 13.577, "positions_angstrom": {"Ge": [[1.816, 9.104, 7.418], [2.583, 0.183, 3.818], [9.931, 12.149, 10.494], [8.207, 10.083, 6.769], [10.362, 6.051, 3.997], [1.169, 3.471, 9.562], [5.947, 8.008, 0.418], [3.19, 3.62, 2.428], [3.88, 4.477, 8.375], [7.044, 13.538, 5.711], [7.089, 11.541, 12.794], [8.141, 4.705, 0.409], [9.854, 3.505, 3.856], [10.469, 12.945, 0.763], [4.468, 11.095, 1.79], [4.754, 10.29, 6.945], [0.237, 2.071, 3.927], [6.811, 12.506, 8.784], [0.321, 2.799, 13.375], [10.296, 6.234, 11.385], [3.344, 4.78, 12.123], [10.873, 11.351, 3.599], [10.481, 6.51, 7.601], [0.424, 10.443, 11.099], [3.883, 6.568, 0.358], [6.803, 5.213, 10.435], [7.541, 4.28, 7.006], [12.711, 0.57, 10.464], [11.747, 9.425, 5.964], [10.716, 8.448, 1.008]], "Se": [[7.602, 3.39, 9.196], [11.524, 8.084, 12.155], [5.786, 9.224, 2.435], [9.409, 11.034, 12.968], [8.056, 6.984, 1.139], [11.851, 5.612, 5.937], [11.925, 11.806, 5.704], [2.736, 11.431, 7.609], [6.234, 10.159, 8.837], [3.375, 2.525, 9.684], [3.891, 8.147, 6.562], [13.098, 2.067, 8.639], [12.561, 11.92, 9.556], [4.406, 5.639, 2.547], [2.89, 2.869, 0.16], [8.954, 2.688, 6.001], [10.866, 8.869, 8.102], [6.254, 10.989, 5.237], [1.454, 0.993, 5.725], [11.21, 5.223, 9.422], [1.182, 4.238, 3.534], [0.51, 4.616, 11.558], [5.421, 0.342, 7.581], [8.816, 12.587, 7.443], [9.054, 12.653, 2.921], [0.96, 0.629, 2.151], [1.647, 5.049, 7.825], [5.962, 9.523, 12.151], [8.172, 6.578, 6.947], [7.001, 13.239, 11.019], [0.869, 0.735, 12.013], [10.478, 0.861, 11.169], [8.153, 7.105, 10.862], [10.134, 4.296, 12.762], [4.869, 6.297, 9.613]], "Te": [[2.569, 10.907, 13.521], [0.492, 8.476, 5.285], [12.372, 10.956, 1.499], [11.356, 1.319, 3.709], [6.122, 3.848, 12.55], [9.765, 9.049, 4.21], [3.0, 11.236, 10.632], [1.899, 8.315, 0.753], [8.044, 2.741, 2.068], [5.95, 13.123, 1.015], [12.196, 6.471, 2.116], [5.096, 4.244, 6.13], [2.871, 11.208, 3.862], [4.7, 1.621, 3.369], [0.748, 8.257, 9.598]]}}, "run_times": ["a learned potential's quench at 0.5 K/ps in LAMMPS, 4 melts to a run, 4 runs (399 to 401 atoms): 4,554 to 7,206 s each on 4 vCPUs (AMD EPYC, Intel Xeon).", "a learned potential's quench of 6 small cells in LAMMPS (79 atoms): 229 s on 4 vCPUs (AMD EPYC).", "r²SCAN-D3 relaxation, 6 runs (79 to 80 atoms): 132 to 393 s each on 16 vCPUs (AMD EPYC).", "r²SCAN-D3 single point, 6 runs (79 to 80 atoms): 10 to 17 s each on 16 vCPUs (AMD EPYC, Intel Xeon).", "HSE06 single point, 6 runs (79 to 80 atoms): 30 to 57 s each on 16 vCPUs (AMD EPYC, Intel Xeon)."]}